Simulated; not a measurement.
{"material": "P2₁/m ZrSe₃(001) on Fd-3m La₂Zr₂O₇(110)", "family": "junctions of semiconductors and insulators", "design": {"substrate": "La2Zr2O7", "film": "ZrSe3", "fit": 1}, "method": "One abrupt interface between two stoichiometric slabs in vacuum, at 0 K, with the film strained to the substrate. Indices are on the axes of each space group's standard setting. Each crystal was relaxed beforehand in r²SCAN+rVV10 in VASP. The learned potential PET-MAD ranked its faces and endings, and with D3 chose the arrangement, and but for magnetic metals and some other magnets set the film's thinning and inner displacements and each slab's far face, which DFT holds as they are. r²SCAN+rVV10 in our DFT code (PAW, 480 eV, dipole correction) relaxed up to 6 Å on each side of the interface, and the same atoms of each slab alone, for up to three pairs of endings. The values are those of the pair with the highest work of separation less the cost of its two cuts, which is the potential's less what the bare slabs gain in DFT. Band edges are those of the unstrained bulk crystals in HSE06, plus any spin–orbit shift from r²SCAN in VASP, lined up by the atoms' potentials in each slab's middle, and followed to the interface along any field there.", "check_against_measurements": {"summary": "The valence offsets were compared with published measurements on 103 pairs, whatever face was measured, and the conduction offsets on 40, many of them derived from measured gaps. They were 0.91 and 0.93 eV off (root mean square). Half of the valence offsets were within 0.38 eV, but 19 missed by over 1 eV, and the worst by 3.9 eV. Sorted afterwards, those with a face that is said to be made neutral by a partly filled plane, or with a warning of a field, did no better than predicting no change, and those with a gap of over 6 eV were about 1.2 eV off. The work and the dipole are unchecked. About a fifth of the library was added after this comparison: most of its magnets, ordered alloys and semimetals, every crystal of over 24 atoms, and those with Pr, Nd or a noble gas.", "properties": {"valence offset": {"bar": "missed, with a mean error in a change of 0.92 eV, against a bar of 0.35 and 1.76 for predicting no change", "least_change_taken_as_resolved": "0.95 eV"}, "conduction offset": {"bar": "missed, with a mean error in a change of 0.70 eV, against a bar of 0.35 and 1.42 for predicting no change", "least_change_taken_as_resolved": "0.95 eV"}}}, "known_limit": "Our DFT code often warns that a k-mesh, which is shifted off Γ, lacks the crystal's symmetry. For 107 bulk crystals with that warning, the HSE06 gaps were within 0.1 eV of VASP's. Its effect on the slabs is untested.", "warnings": ["Nothing tests how far the two crystals would react in time, or whether this interface could be grown. Other faces, endings or oxygen contents can give very different values."], "caution": "Some of these results are doubtful; see the notes after them.", "substrate": {"formula": "La2Zr2O7", "space_group": "Fd-3m", "lattice_lengths_A": [10.784, 10.784, 10.784], "face": "(110)", "cells_in_the_ending": 1, "outer_planes_before_relaxing": "O₂, LaZr at 0.3 Å, O₂ at 0.7 Å, La₂Zr₂O₆ at 2.2 Å (the cut goes through a plane of O₄, and leaves it partly filled, with O₂)", "on_the_relaxed_bare_face": "each element's outermost atom lies at a depth of 0.0 Å for O, 0.2 Å for La and 0.3 Å for Zr", "hse06_gap_eV": 5.55, "r2scan_rvv10_gap_without_spin_orbit_coupling_eV": 4.49, "spin_orbit_coupling_included": true, "bare_ionisation_energy_eV": 6.65, "bare_electron_affinity_eV": 1.1}, "film": {"formula": "ZrSe3", "space_group": "P2_1/m", "lattice_lengths_A": [5.418, 3.761, 9.544], "face": "(001)", "cells_in_the_ending": 1, "outer_planes_before_relaxing": "Se₂, Zr at 1.7 Å, Se at 2.6 Å", "on_the_relaxed_bare_face": "each element's outermost atom lies at a depth of 0.0 Å for Se and 1.6 Å for Zr", "note": "The lattice lengths are the unstrained crystal's, and the bare levels the strained film's.", "hse06_gap_eV": 0.95, "r2scan_rvv10_gap_without_spin_orbit_coupling_eV": 0.56, "spin_orbit_coupling_included": true, "bare_ionisation_energy_eV": 5.74, "bare_electron_affinity_eV": 4.79}, "fit": "4 cells of ZrSe₃(001) on 1 of La₂Zr₂O₇(110), with [010] along [1-10], in 82.2 Å² and 206 atoms; the film is strained by +1.4% and −0.5% in the plane and +0.0% along its normal", "values": {"valence_offset_eV": 0.72, "conduction_offset_eV": -3.88, "work_of_separation_J_per_m2": 0.28, "shortest_distance_across_A": 3.07, "interface_dipole_eV": -0.19, "alignment": "straddling (type I), with the lower conduction edge in ZrSe₃ and the higher valence edge in ZrSe₃"}, "standard_errors": {}, "definitions": {"valence_offset_eV": "The film's valence edge less the substrate's.", "conduction_offset_eV": "The film's conduction edge less the substrate's.", "work_of_separation_J_per_m2": "The energy to part the interface into two relaxed slabs, with the film still strained.", "shortest_distance_across_A": "The shortest distance between an atom of the substrate and one of the film.", "interface_dipole_eV": "How far joining raises the film's levels against the substrate's, from where a common vacuum level puts them."}, "search": ["the learned potential PET-MAD, with D3's dispersion, relaxed 32 placings, and has a work of separation of 0.40 J/m² for this one", "La₂Zr₂O₇ ends, before relaxing and in one cell of its face, in O₂, LaZr at 0.3 Å, O₂ at 0.7 Å, La₂Zr₂O₆ at 2.2 Å (the cut goes through a plane of O₄, and leaves it partly filled, with O₂)", "ZrSe₃ ends, before relaxing and in one cell of its face, in Se₂, Zr at 1.7 Å, Se at 2.6 Å"], "other_endings": [], "bonding": "shortest distance across 3.07 Å (Se–Zr, the film's atom first); contacts within 1.17 times their covalent radii and 0.7 Å of both atoms' shortest: Se–Zr 1.2 per nm² at 3.07 Å, Se–La 2.4 per nm² at 3.20–3.68 Å", "structure": {"cell_A": [[7.625, 0.0, 0.0], [0.0, 10.784, 0.0], [0.0, 0.0, 60.48]], "symbols": "O O La Zr O O La La Zr Zr O O O O O O O O O O La La Zr Zr O O O O La La Zr Zr O O O O O O O O O O La La Zr Zr O O O O La La Zr Zr O O O O O O O O O O La La Zr Zr O O O O La La Zr Zr O O O O O O O O O O La La Zr Zr O O O O La La Zr Zr O O O O O O O O La Zr O O Se Se Zr Se Se Zr Se Se Se Se Zr Se Se Zr Se Se Se Se Zr Se Se Zr Se Se Se Se Zr Se Se Zr Se Se Se Se Zr Se Se Zr Se Se Se Se Zr Se Se Zr Se Se Se Se Zr Se Se Zr Se Se Se Se Zr Se Se Zr Se Se Se Se Zr Se Se Zr Se Se Se Se Zr Se Se Zr Se Se Se Se Zr Se Se Zr Se Se Se Se Zr Se Se Zr Se Se", "substrate_atoms": 110, "positions_from_the_learned_potential_A": [[5.93, 8.13, 6.64], [1.7, 8.14, 6.63], [3.81, 9.62, 6.86], [7.62, 9.26, 6.96], [1.49, 0.01, 7.18], [6.13, 0.01, 7.18], [1.93, 6.74, 8.64], [5.7, 6.74, 8.63], [1.81, 1.2, 8.8], [5.82, 1.2, 8.8], [3.81, 8.34, 8.67], [0.0, 5.55, 8.78], [0.0, 2.13, 8.72], [3.81, 0.68, 8.5], [0.0, 8.57, 8.79], [3.81, 5.23, 8.71], [1.6, 10.75, 10.32], [2.25, 2.71, 10.18], [5.37, 2.71, 10.17], [6.03, 10.75, 10.32], [7.62, 4.05, 10.48], [3.81, 9.31, 10.71], [7.62, 9.36, 10.7], [3.81, 4.12, 10.48], [6.03, 8.11, 10.96], [5.38, 5.39, 10.99], [2.24, 5.39, 10.99], [1.6, 8.11, 10.96], [5.72, 1.35, 12.52], [1.91, 1.35, 12.52], [5.72, 6.74, 12.52], [1.91, 6.74, 12.52], [0.0, 2.7, 12.52], [3.81, 0.0, 12.52], [3.81, 7.63, 12.52], [0.0, 5.85, 12.52], [3.81, 3.16, 12.52], [0.0, 10.32, 12.52], [5.39, 5.39, 14.1], [6.05, 8.09, 14.1], [1.58, 8.09, 14.1], [2.23, 5.39, 14.1], [3.81, 9.44, 14.43], [0.0, 4.04, 14.43], [3.81, 4.04, 14.43], [0.0, 9.44, 14.43], [2.23, 2.7, 14.75], [1.58, 0.0, 14.75], [6.05, 0.0, 14.75], [5.39, 2.7, 14.75], [1.91, 6.74, 16.33], [5.72, 6.74, 16.33], [1.91, 1.35, 16.33], [5.72, 1.35, 16.33], [3.81, 8.09, 16.33], [0.0, 5.39, 16.33], [0.0, 2.23, 16.33], [3.81, 0.46, 16.33], [0.0, 8.55, 16.33], [3.81, 4.93, 16.33], [1.58, 0.0, 17.91], [2.23, 2.7, 17.91], [5.39, 2.7, 17.91], [6.05, 0.0, 17.91], [0.0, 4.04, 18.24], [3.81, 9.44, 18.24], [0.0, 9.44, 18.24], [3.81, 4.04, 18.24], [6.05, 8.09, 18.57], [5.39, 5.39, 18.57], [2.23, 5.39, 18.57], [1.58, 8.09, 18.57], [5.72, 1.35, 20.15], [1.91, 1.35, 20.15], [5.72, 6.74, 20.15], [1.91, 6.74, 20.15], [0.0, 2.7, 20.15], [3.81, 0.0, 20.15], [3.81, 7.63, 20.15], [0.0, 5.85, 20.15], [3.81, 3.16, 20.15], [0.0, 10.32, 20.15], [5.36, 5.39, 21.67], [6.03, 8.12, 21.67], [1.59, 8.11, 21.68], [2.26, 5.39, 21.67], [3.82, 9.3, 21.96], [7.62, 4.05, 22.21], [3.81, 4.11, 22.2], [0.0, 9.36, 22.01], [2.23, 2.72, 22.45], [1.62, 10.75, 22.34], [6.01, 10.75, 22.34], [5.39, 2.72, 22.46], [1.93, 6.74, 24.06], [5.69, 6.73, 24.09], [1.81, 1.21, 23.87], [5.82, 1.21, 23.87], [3.82, 8.28, 23.94], [7.62, 5.51, 23.91], [0.0, 2.16, 23.96], [3.81, 0.78, 24.2], [7.62, 8.54, 23.88], [3.81, 5.18, 23.97], [1.49, 10.75, 25.42], [6.14, 10.74, 25.42], [3.79, 9.63, 25.81], [7.62, 9.23, 25.76], [5.91, 8.09, 25.98], [1.73, 8.11, 25.96], [1.91, 6.33, 53.85], [1.93, 9.38, 53.85], [3.83, 10.56, 52.23], [3.83, 7.86, 51.23], [1.92, 10.55, 50.26], [1.92, 7.86, 49.26], [3.83, 9.03, 47.65], [3.83, 6.7, 47.62], [1.91, 10.48, 44.4], [1.93, 8.16, 44.37], [3.83, 9.33, 42.76], [3.83, 6.63, 41.78], [1.92, 9.33, 40.78], [1.92, 6.63, 39.8], [3.83, 7.8, 38.19], [3.83, 0.08, 38.16], [1.91, 9.26, 34.94], [1.93, 6.93, 34.91], [3.83, 8.1, 33.3], [3.83, 0.03, 32.33], [1.92, 8.11, 31.33], [1.91, 0.03, 30.39], [3.82, 6.47, 28.51], [3.84, 9.51, 28.94], [1.91, 0.94, 53.85], [1.93, 3.99, 53.85], [3.83, 5.16, 52.23], [3.83, 2.47, 51.23], [1.92, 5.16, 50.26], [1.92, 2.46, 49.26], [3.83, 3.64, 47.65], [3.83, 1.31, 47.62], [1.91, 5.09, 44.4], [1.93, 2.77, 44.37], [3.83, 3.94, 42.76], [3.83, 1.24, 41.78], [1.92, 3.93, 40.78], [1.92, 1.24, 39.8], [3.83, 2.41, 38.19], [3.83, 5.47, 38.16], [1.91, 3.86, 34.94], [1.93, 1.54, 34.91], [3.83, 2.71, 33.3], [3.83, 5.42, 32.27], [1.92, 2.71, 31.32], [1.92, 5.41, 30.29], [3.82, 1.07, 28.6], [3.83, 4.14, 28.77], [5.73, 6.33, 53.85], [5.74, 9.38, 53.85], [0.02, 10.56, 52.23], [0.02, 7.86, 51.23], [5.74, 10.55, 50.26], [5.74, 7.86, 49.26], [0.01, 9.03, 47.65], [0.02, 6.7, 47.62], [5.73, 10.48, 44.4], [5.75, 8.16, 44.37], [0.02, 9.33, 42.76], [0.02, 6.63, 41.78], [5.74, 9.33, 40.78], [5.74, 6.63, 39.8], [0.01, 7.8, 38.19], [0.02, 0.08, 38.16], [5.73, 9.26, 34.94], [5.75, 6.93, 34.91], [0.02, 8.1, 33.3], [0.02, 0.01, 32.34], [5.74, 8.11, 31.33], [5.75, 0.03, 30.39], [0.01, 6.62, 28.76], [0.02, 9.64, 28.71], [5.73, 0.94, 53.85], [5.74, 3.99, 53.85], [0.02, 5.16, 52.23], [0.02, 2.47, 51.23], [5.74, 5.16, 50.26], [5.74, 2.46, 49.26], [0.01, 3.64, 47.65], [0.02, 1.31, 47.62], [5.73, 5.09, 44.4], [5.75, 2.77, 44.37], [0.02, 3.94, 42.76], [0.02, 1.24, 41.78], [5.74, 3.93, 40.78], [5.74, 1.24, 39.8], [0.01, 2.41, 38.19], [0.02, 5.47, 38.16], [5.73, 3.86, 34.94], [5.75, 1.54, 34.91], [0.02, 2.71, 33.3], [0.02, 5.4, 32.27], [5.74, 2.71, 31.32], [5.73, 5.41, 30.29], [0.01, 1.22, 28.8], [0.02, 4.28, 28.61]], "relaxed_positions_A": [[5.93, 8.13, 6.64], [1.7, 8.14, 6.63], [3.81, 9.62, 6.86], [7.62, 9.26, 6.96], [1.49, 0.01, 7.18], [6.13, 0.01, 7.18], [1.93, 6.74, 8.64], [5.7, 6.74, 8.63], [1.81, 1.2, 8.8], [5.82, 1.2, 8.8], [3.81, 8.34, 8.67], [0.0, 5.55, 8.78], [0.0, 2.13, 8.72], [3.81, 0.68, 8.5], [0.0, 8.57, 8.79], [3.81, 5.23, 8.71], [1.6, 10.75, 10.32], [2.25, 2.71, 10.18], [5.37, 2.71, 10.17], [6.03, 10.75, 10.32], [7.62, 4.05, 10.48], [3.81, 9.31, 10.71], [7.62, 9.36, 10.7], [3.81, 4.12, 10.48], [6.03, 8.11, 10.96], [5.38, 5.39, 10.99], [2.24, 5.39, 10.99], [1.6, 8.11, 10.96], [5.72, 1.35, 12.52], [1.91, 1.35, 12.52], [5.72, 6.74, 12.52], [1.91, 6.74, 12.52], [0.0, 2.7, 12.52], [3.81, 0.0, 12.52], [3.81, 7.63, 12.52], [0.0, 5.85, 12.52], [3.81, 3.16, 12.52], [0.0, 10.32, 12.52], [5.39, 5.39, 14.1], [6.05, 8.09, 14.1], [1.58, 8.09, 14.1], [2.23, 5.39, 14.1], [3.81, 9.44, 14.43], [0.0, 4.04, 14.43], [3.81, 4.04, 14.43], [0.0, 9.44, 14.43], [2.23, 2.7, 14.75], [1.58, 0.0, 14.75], [6.05, 0.0, 14.75], [5.39, 2.7, 14.75], [1.91, 6.74, 16.33], [5.72, 6.74, 16.33], [1.91, 1.35, 16.33], [5.72, 1.35, 16.33], [3.81, 8.09, 16.33], [0.0, 5.39, 16.33], [0.0, 2.23, 16.33], [3.81, 0.46, 16.33], [0.0, 8.55, 16.33], [3.81, 4.93, 16.33], [1.58, 0.0, 17.91], [2.23, 2.7, 17.91], [5.39, 2.7, 17.91], [6.05, 0.0, 17.91], [0.0, 4.04, 18.24], [3.81, 9.44, 18.24], [0.0, 9.44, 18.24], [3.81, 4.04, 18.24], [6.05, 8.09, 18.57], [5.39, 5.39, 18.57], [2.23, 5.39, 18.57], [1.58, 8.09, 18.57], [5.72, 1.35, 20.15], [1.91, 1.35, 20.15], [5.72, 6.74, 20.15], [1.91, 6.74, 20.15], [0.0, 2.7, 20.15], [3.81, 0.0, 20.15], [3.81, 7.63, 20.15], [0.0, 5.85, 20.15], [3.81, 3.16, 20.15], [0.0, 10.32, 20.15], [5.38, 5.39, 21.7], [6.04, 8.11, 21.7], [1.59, 8.11, 21.7], [2.24, 5.39, 21.7], [3.81, 9.31, 21.95], [7.62, 4.05, 22.19], [3.81, 4.1, 22.19], [0.0, 9.36, 21.98], [2.24, 2.71, 22.48], [1.61, 10.74, 22.36], [6.02, 10.74, 22.36], [5.39, 2.71, 22.48], [1.93, 6.71, 24.03], [5.7, 6.71, 24.03], [1.81, 1.22, 23.88], [5.82, 1.22, 23.88], [3.81, 8.27, 23.96], [7.63, 5.5, 23.94], [-0.0, 2.15, 23.98], [3.81, 0.74, 24.2], [7.62, 8.53, 23.88], [3.81, 5.17, 23.98], [1.49, 10.77, 25.47], [6.13, 10.77, 25.47], [3.8, 9.62, 25.77], [7.62, 9.23, 25.72], [5.92, 8.11, 26.03], [1.71, 8.12, 26.03], [1.91, 6.35, 53.88], [1.93, 9.4, 53.88], [3.83, 10.58, 52.26], [3.83, 7.88, 51.26], [1.92, 10.57, 50.29], [1.92, 7.88, 49.3], [3.83, 9.05, 47.69], [3.83, 6.72, 47.65], [1.91, 10.5, 44.44], [1.93, 8.18, 44.41], [3.83, 9.35, 42.79], [3.83, 6.65, 41.81], [1.92, 9.35, 40.82], [1.92, 6.65, 39.84], [3.83, 7.82, 38.23], [3.83, 0.1, 38.19], [1.91, 9.27, 34.98], [1.93, 6.95, 34.95], [3.83, 8.12, 33.33], [3.83, 0.05, 32.37], [1.92, 8.12, 31.36], [1.91, 0.05, 30.41], [3.83, 6.52, 28.63], [3.83, 9.54, 28.97], [1.91, 0.96, 53.88], [1.93, 4.01, 53.88], [3.83, 5.18, 52.26], [3.83, 2.49, 51.26], [1.92, 5.18, 50.29], [1.92, 2.48, 49.3], [3.83, 3.66, 47.69], [3.83, 1.33, 47.65], [1.91, 5.11, 44.44], [1.93, 2.79, 44.41], [3.83, 3.96, 42.79], [3.83, 1.26, 41.81], [1.92, 3.95, 40.82], [1.92, 1.26, 39.84], [3.83, 2.43, 38.23], [3.83, 5.49, 38.19], [1.91, 3.88, 34.98], [1.93, 1.56, 34.95], [3.83, 2.73, 33.33], [3.83, 5.43, 32.33], [1.92, 2.73, 31.36], [1.92, 5.42, 30.34], [3.83, 1.11, 28.66], [3.83, 4.17, 28.81], [5.72, 6.35, 53.88], [5.74, 9.4, 53.88], [0.01, 10.58, 52.26], [0.02, 7.88, 51.26], [5.73, 10.57, 50.29], [5.73, 7.88, 49.3], [0.01, 9.05, 47.69], [0.02, 6.72, 47.65], [5.72, 10.5, 44.44], [5.74, 8.18, 44.41], [0.02, 9.35, 42.79], [0.02, 6.65, 41.81], [5.73, 9.35, 40.82], [5.73, 6.65, 39.84], [0.01, 7.82, 38.23], [0.02, 0.1, 38.19], [5.72, 9.27, 34.98], [5.74, 6.95, 34.95], [0.02, 8.12, 33.33], [0.02, 0.03, 32.37], [5.74, 8.12, 31.36], [5.75, 0.05, 30.41], [0.02, 6.63, 28.78], [0.02, 9.67, 28.76], [5.72, 0.96, 53.88], [5.74, 4.01, 53.88], [0.01, 5.18, 52.26], [0.02, 2.49, 51.26], [5.73, 5.18, 50.29], [5.73, 2.48, 49.3], [0.01, 3.66, 47.69], [0.02, 1.33, 47.65], [5.72, 5.11, 44.44], [5.74, 2.79, 44.41], [0.02, 3.96, 42.79], [0.02, 1.26, 41.81], [5.73, 3.95, 40.82], [5.73, 1.26, 39.84], [0.01, 2.43, 38.23], [0.02, 5.49, 38.19], [5.72, 3.88, 34.98], [5.74, 1.56, 34.95], [0.02, 2.73, 33.33], [0.02, 5.42, 32.34], [5.74, 2.73, 31.36], [5.74, 5.42, 30.34], [0.02, 1.24, 28.81], [0.02, 4.28, 28.66]], "largest_force_eV_per_A": 0.028}, "notes_on_the_results": {"warnings": ["La₂Zr₂O₇'s bare levels, and so the dipole, are those of its partly filled plane, and may be far from a real surface's. So may the line-up, where the crystals hardly bond."]}, "run_times": ["structure search with the learned potential PET-MAD and D3 (206 atoms): 396 s on 16 vCPUs (AMD EPYC).", "r²SCAN+rVV10 potentials and edges of a bulk crystal in our DFT code, 2 runs (8 to 22 atoms): 9 to 10 s each on 16 vCPUs (AMD EPYC).", "HSE06 band edges of a bulk crystal in our DFT code (22 atoms): 13 s on 60 vCPUs (AMD EPYC).", "HSE06 band edges of a bulk crystal in our DFT code (8 atoms): 9 s on 16 vCPUs (AMD EPYC).", "r²SCAN+rVV10 relaxation of a slab in our DFT code, 3 runs (96 to 206 atoms): 73 to 1,672 s each on 16 vCPUs (AMD EPYC, Intel Xeon).", "r²SCAN+rVV10 single point of a slab in our DFT code, 3 runs (96 to 206 atoms): 75 to 456 s each on 16 vCPUs (AMD EPYC, Intel Xeon)."]}